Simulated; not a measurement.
{"formula": "La3PdSn3", "space_group": "C2/m", "property": "plasma frequency and Fermi velocity", "method": {"name": "r²SCAN", "program": "The DFT code and BoltzTraP2 26.3.1", "known_error": "In our tests on 28 metals, its plasma frequencies missed the measured ones by 13% in the median and were mostly too high, most of all in the magnets Fe and FeSn, at 1.7 and 2.6 times the measured."}, "notes": ["BoltzTraP2 interpolated the bands from 1009 irreducible k-points. The sums over the Fermi surface are at 300 K, without spin–orbit coupling. The plasma frequency is Drude's, unscreened. All electrons are taken to have one mean free path λ, which isn't calculated. Correlations that make electrons heavier are left out.", "These are the figures of the magnetic order that is given, and can change much with that order.", "The remaining notes are on the crystal's structure and ground state.", "r²SCAN can give a metal moments that are too large, or that the real one lacks, and can choose the wrong order."], "caution": "The crystal's structure or ground state is in some doubt; see the notes after the results.", "values": {"plasma_frequency_eV": 1.46, "rms_fermi_velocity_1e5_m_per_s": 1.92, "resistivity_times_mean_free_path_1e-16_ohm_m2": 52.9, "lowest_plasma_frequency_eV": 1.13, "highest_plasma_frequency_eV": 1.74, "resistivity_times_mean_free_path_along_best_axis_1e-16_ohm_m2": 36.7, "resistivity_times_mean_free_path_along_worst_axis_1e-16_ohm_m2": 72.2, "spin_polarisation_of_current_percent": 9}, "structure": {"cell": {"a": 11.656, "b": 4.752, "c": 15.664, "beta": 110.34}, "sites": [["La", "4i", 0.0389, 0, 0.3858], ["La", "4i", 0.0991, 0, 0.9231], ["La", "4i", 0.2458, 0, 0.2345], ["Pd", "4i", 0.2496, 0, 0.609], ["Sn", "4i", 0.3598, 0, 0.4598], ["Sn", "4i", 0.3782, 0, 0.922], ["Sn", "4i", 0.4621, 0, 0.763]], "relaxed_in": "r²SCAN", "starting_structure": "a guess, made by putting other elements into a known structure and scaling its cell"}, "ground_state": {"method": "r²SCAN", "program": "dft", "energy_above_hull_meV_per_atom": 14, "magnetic_order": "ferromagnetic", "kind_of_order_is_decided_in_this_method": false}, "notes_on_the_results": {"notes": ["The plasma frequency is 1.74 eV at 3° from a, 1.45 along b and 1.13 at 3° from the normal to the ab plane, with a root mean square of 1.46.", "The resistivity times λ is 36.7 × 10⁻¹⁶ Ω m² at 2° from a, 64.1 along b and 72.2 at 2° from the normal to the ab plane, with a harmonic mean of 52.9.", "The mean plasma frequency is 1.08 eV for the majority spin and 0.99 eV for the minority spin, which add in squares. In these sums the two spins have 0.13 and 0.51 states per eV and atom, with root-mean-square velocities of 3.10 and 1.46 × 10⁵ m/s. With one relaxation time, the current's spin polarisation is 9%, in favour of the majority spin.", "The remaining notes are on the crystal's structure and ground state.", "The magnetic order is undecided, since the lowest states are too close to rank with confidence."]}, "run_times": {"this_property": ["r²SCAN single point with band energies, 8 runs (14 atoms, 300 k-points, spin-polarised): from 74 s (bands at 64 k-points) to 3.4 min (bands at 320 k-points) on 16 vCPUs (AMD EPYC), summing to 21 min.", "BoltzTraP2, band interpolation and Boltzmann transport, 4 runs (14 atoms, 16 bands): from 3 s (64 irreducible k-points) to 6 s (1,009 irreducible k-points) on 4 vCPUs (Intel Xeon), summing to 16 s.", "Together these used 5.6 vCPU-hours."]}}